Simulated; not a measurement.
{"series": "incorporation of an adatom, as the dopant changes (its sublattice: anion sites; crystal: GaP; face: (110); cover: none)", "what_changes": "the dopant", "about": "These values are gathered from the members' own records, and the series may have further members that aren't given here. A pair of members is compared in the methods that have both. The methods disagree on it if two put it in opposite orders, each by more than any stated margin, and it's otherwise too close to tell if one is within that margin. Signs are counted likewise. A percentage is null where the mean size is within the margin. Agreement between methods doesn't show that they're right.", "quantities": [{"quantity": "the incorporation energy, in eV", "methods_and_checks": ["Plane-wave PAW DFT on slabs in VASP 6.6.1, with no zero-point terms. A learned potential proposed the structures, r²SCAN+rVV10 converged them, and any other method is a single point on those. This sort of energy hasn't been checked against measurements. These checks, and any counts of repeated searches, are from calculations in our DFT code, another code. On our DFT code's structures for 81 cases, VASP's barriers and energies differed from that code's by a mean 0.016 eV in r²SCAN+rVV10 (1.4% of their mean size), by 0.009 eV or less in HSE06-D3(BJ) and RPBE (under 1%), and by 0.031 eV in rev-vdW-DF2 (3%). In the 38 quickest of 64 cases that were repeated whole, r²SCAN+rVV10's values differed by a median 0.013 eV (1%). But three of those searches ended with another path or site, and had values up to fourfold, or 1.5 eV, apart. RPBE has no dispersion term, so can put a state that dispersion binds, as it does a large adsorbed molecule, far too high. The methods' agreement is therefore also counted without it."], "members": [{"member": "As", "r²SCAN+rVV10": 0.14, "HSE06-D3(BJ)": 0.17, "rev-vdW-DF2": 0.2, "RPBE": 0.19}, {"member": "Te", "r²SCAN+rVV10": 0.26, "HSE06-D3(BJ)": 0.24, "rev-vdW-DF2": 0.22, "RPBE": 0.25}], "agreement": {"margin": 0.03, "all methods but RPBE": {"on_each_member's_sign": {"agree": 2, "disagree": 0}, "on_each_pair's_order": {"agree": 0, "disagree": 0, "too_close_to_tell": 1}}, "all methods": {"on_each_member's_sign": {"agree": 2, "disagree": 0}, "on_each_pair's_order": {"agree": 0, "disagree": 0, "too_close_to_tell": 1}}, "HSE06-D3(BJ) against r²SCAN+rVV10": {"on_each_member's_sign": {"agree": 2, "disagree": 0}, "on_each_pair's_order": {"agree": 1, "disagree": 0}, "mean_difference": 0.005, "mean_absolute_difference_as_percent_of_the_mean_size": 12.5, "mean_absolute_difference_in_changes_between_members_as_percent_of_their_mean_size": 41.7}, "rev-vdW-DF2 against r²SCAN+rVV10": {"on_each_member's_sign": {"agree": 2, "disagree": 0}, "on_each_pair's_order": {"agree": 0, "disagree": 0, "too_close_to_tell": 1}, "mean_difference": 0.01, "mean_absolute_difference_as_percent_of_the_mean_size": 25.0, "mean_absolute_difference_in_changes_between_members_as_percent_of_their_mean_size": 83.3}, "RPBE against r²SCAN+rVV10": {"on_each_member's_sign": {"agree": 2, "disagree": 0}, "on_each_pair's_order": {"agree": 1, "disagree": 0}, "mean_difference": 0.02, "mean_absolute_difference_as_percent_of_the_mean_size": 15.0, "mean_absolute_difference_in_changes_between_members_as_percent_of_their_mean_size": 50.0}}}]}